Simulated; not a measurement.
{"formula": "Cs2LuF5", "space_group": "C2/m", "property": "relaxed structure and formation energy", "method": {"name": "r²SCAN", "program": "dft", "known_error": "On oxides and halides in our tests, it missed measured formation enthalpies by 0.07 eV per atom and volumes by 1% on average. Its competing phases and elements may have used any of our builds. Put on one zero, their energies agreed within 0.13 meV per atom in nine of ten, but about one magnetic run in fifty ended in another state."}, "notes": ["A learned potential took the relaxation's first steps, and DFT finished it. No distortion of lower symmetry was looked for, except any that an order of spins or orbitals brings, so the crystal may be unstable against one.", "The hull is built from a list of measured and predicted phases of these elements, in the same method. Most of those were relaxed by a learned potential and then loosely by DFT, which in a few left the potential's cell as it was.", "A label such as Cs1 counts that element's sites, in the structure's order.", "The formation energy is relative to bcc Cs, hcp Lu (ferromagnetic in r²SCAN, unlike the real metal; the moments lower that metal by about 25 meV per Lu atom) and F₂ molecules.", "Our list of phases has no other structure of this formula, so none was compared.", "r²SCAN puts Lu's filled 4f levels above fluorine's 2p band, so a fluoride's gap can be too narrow in r²SCAN. In our tests two Lu fluorides' gaps lay 1.2 to 1.3 eV under those with Y in place of Lu, against 0.2 to 0.3 in HSE06.", "The gap of a halide in r²SCAN is typically 25 to 35% too narrow, by our tests."], "values": {"formation_energy_eV_per_atom": -3.705, "energy_above_hull_meV_per_atom": 0, "cohesive_energy_eV_per_atom": 4.97, "band_gap_eV": 6.61, "gap_is_direct": true, "least_direct_gap_eV": 6.61, "density_g_per_cm3": 5.35, "volume_Å3_per_atom": 20.78, "magnetic_order": "none", "dimensions_of_bonding": 3, "is_polar": false, "nearest_neighbours_Å": {"Lu–F": 2.09, "Cs–F": 2.98}, "neighbours": {"Cs1 and Cs2": "10 F at 2.98 to 3.43 Å [more F from 3.75 Å]", "Lu": "6 F at 2.09 to 2.21 Å [LuF₆ octahedron, angles 85 to 99°]", "F1": "2 Lu at 2.21 Å (180° apart) and 4 Cs (2 at 3.36 and 2 at 3.43 Å)", "F2, F3 and F4": "1 Lu at 2.09 to 2.13 Å and 4 Cs at 2.98 to 3.24 Å"}, "shortest_distances_of_other_pairs_Å": {"Cs–Cs": 3.88, "Cs–Lu": 3.94}, "lowest_mixture_of_other_formulas": [{"formula": "Cs3LuF6", "space_group": "C2/c", "share_of_atoms": 0.75, "formation_energy_eV_per_atom": -3.558, "structure_is_by_analogy": true}, {"formula": "CsLu2F7", "space_group": "Cmmm", "share_of_atoms": 0.25, "formation_energy_eV_per_atom": -4.143, "structure_is_by_analogy": true}], "energy_above_that_mixture_meV_per_atom": -1}, "structure": {"cell": {"a": 14.814, "b": 6.353, "c": 8.135, "beta": 119.7}, "sites": [["Cs", "4i", 0.0209, 0, 0.7549], ["Cs", "4i", 0.332, 0, 0.7231], ["Lu", "4i", 0.3149, 0, 0.2168], ["F", "4e", 0.25, 0.25, 0], ["F", "4i", 0.1655, 0, 0.1949], ["F", "4i", 0.4398, 0, 0.161], ["F", "8j", 0.1332, 0.2605, 0.5802]], "relaxed_in": "r²SCAN", "before_relaxation": {"source": "a guess, made by putting other elements into another crystal's structure, and relaxing or resizing it with learned potentials", "space_group": "C2/m", "cell": {"a": 14.754, "b": 6.335, "c": 8.11, "beta": 119.72}, "sites": [["Cs", "4i", 0.0228, 0, 0.7563], ["Cs", "4i", 0.3305, 0, 0.7224], ["Lu", "4i", 0.3159, 0, 0.2193], ["F", "4e", 0.25, 0.25, 0], ["F", "4i", 0.1668, 0, 0.2016], ["F", "4i", 0.4412, 0, 0.164], ["F", "8j", 0.1315, 0.2599, 0.5783]]}}, "notes_on_the_results": {"notes": ["Through its 6 F, Lu shares corners with 2 Lu (Lu–F–Lu 180°). That count leaves out Cs.", "The relaxed crystal is itself among the listed phases, one built by analogy with a form of K₂FeF₅.", "No moments survive from a start with parallel spins.", "The band gap is direct, at Γ."]}, "run_times": {"relaxation_and_ground_state": ["The learned potential PET-MAD, first guess at the structure, which DFT may not use (16 atoms): 10 s on 4 vCPUs (AMD EPYC).", "r²SCAN single point (16 atoms, 36 k-points, spin-polarised): 29 s on 4 vCPUs (Intel Xeon).", "r²SCAN single point (16 atoms, 120 k-points): 8 s on 16 vCPUs (AMD EPYC).", "r²SCAN relaxation (16 atoms, 36 k-points, 5 steps): 14 s on 16 vCPUs (Intel Xeon).", "r²SCAN single point with band energies (16 atoms, 36 k-points, bands at 66 k-points): 14 s on 16 vCPUs (Intel Xeon).", "r²SCAN single point with band energies (16 atoms, 36 k-points, bands at 11 k-points): 16 s on 4 vCPUs (Intel Xeon).", "Together these used 13 vCPU-minutes."]}}